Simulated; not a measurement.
{"series": "Reactions with OH in the gas: abstraction, at a precursor's H", "what_changes": "the precursor, which may be a fragment of one or the product of its earlier exchanges, and may never have been made", "about": "These values are gathered from the members' own records, and the series may have further members that aren't given here. A pair of members is compared in the methods that have both. The methods disagree on it if two put it in opposite orders, each by more than any stated margin, and it's otherwise too close to tell if one is within that margin. Signs are counted likewise. A percentage is null where the mean size is within the margin. Agreement between methods doesn't show that they're right.", "quantities": [{"quantity": "the reaction's enthalpy at 298 K, in kJ/mol", "methods_and_checks": ["Single points in def2-TZVPD in PySCF, on ωB97X-D3(BJ) structures (or in a few cases ωB97X-V's) that the learned potential OrbMol-v2 proposed, with harmonic thermal terms. Each is one reaction of free molecules in the gas, which was listed by rule, and the pair may react faster in another way. Against measurements on small molecules, ωB97M-V missed three of our five marks. Its reaction enthalpies are off by 7 kJ/mol on average (8%) in 27 cases with no transition metal, which passed, and by 20 (24%) in 14 with one, which missed. Its 16 rates of abstraction are off threefold on average, which passed. Its 12 other rates are off twentyfold, and their changes between like cases by 106%, which missed. The worst are its only two of transition metals: Ti(NMe2)4 with NH3 is ten million times too slow, for no known reason, and Fe(CO)4 with H2, which changes spin, 20,000 times too fast. Its 20 activation energies are off by 7 kJ/mol (42%), which missed. In that order CCSD(T), which lacks that Ti case, is off by 6%, 16%, elevenfold, eightfold and 21%. Four more cases have no calculated rate. Nearly all the rates are of silanes and germanes, and none is of Mo, W, Ru, Rh or Ir, nor of an exchange between centres, a silylation, an addition to an oxo or a transfer of O."], "members": [{"member": "AlH(CH3)2 + OH → Al(CH3)2 + H2O", "note": "Its own record has doubts.", "ωB97M-V": -126.2, "PW6B95-D3(BJ)": -136.3, "PBE0-D3(BJ)": -141.8, "r²SCAN-D4": -137.4}, {"member": "CoH(PF3)4 + OH → Co(PF3)4 + H2O", "ωB97M-V": -208.8, "PW6B95-D3(BJ)": -214.7, "PBE0-D3(BJ)": -205.4, "r²SCAN-D4": -180.5}, {"member": "GeH4 + OH → GeH3 + H2O", "ωB97M-V": -134.9, "PW6B95-D3(BJ)": -131.5, "PBE0-D3(BJ)": -133.4, "r²SCAN-D4": -131.8}, {"member": "IrH(CO)4 + OH → Ir(CO)4 + H2O", "note": "Its own record has doubts.", "ωB97M-V": -177.0, "PW6B95-D3(BJ)": -192.8, "PBE0-D3(BJ)": -186.8, "r²SCAN-D4": -185.3}, {"member": "IrH(PF3)4 + OH → Ir(PF3)4 + H2O", "note": "Its own record has doubts.", "ωB97M-V": -138.0, "PW6B95-D3(BJ)": -150.8, "PBE0-D3(BJ)": -143.1, "r²SCAN-D4": -144.5}, {"member": "MoH2(EtCp)2 + OH → MoH(EtCp)2 + H2O (EtCp is ethylcyclopentadienyl, C7H9)", "note": "Its own record has doubts.", "ωB97M-V": -213.9, "PW6B95-D3(BJ)": -208.5, "PBE0-D3(BJ)": -207.4, "r²SCAN-D4": -198.9}, {"member": "MoH2Cp2 + OH → MoHCp2 + H2O (Cp is cyclopentadienyl, C5H5)", "note": "Its own record has doubts.", "ωB97M-V": -213.0, "PW6B95-D3(BJ)": -207.6, "PBE0-D3(BJ)": -206.7, "r²SCAN-D4": -197.9}, {"member": "MoHCp(CO)3 + OH → MoCp(CO)3 + H2O (Cp is cyclopentadienyl, C5H5)", "ωB97M-V": -205.6, "PW6B95-D3(BJ)": -205.1, "PBE0-D3(BJ)": -199.9, "r²SCAN-D4": -197.4}, {"member": "NbH3Cp2 + OH → NbH2Cp2 + H2O (Cp is cyclopentadienyl, C5H5)", "ωB97M-V": -240.8, "PW6B95-D3(BJ)": -233.0, "PBE0-D3(BJ)": -231.3, "r²SCAN-D4": -225.2}, {"member": "RhH(CO)4 + OH → Rh(CO)4 + H2O", "ωB97M-V": -201.6, "PW6B95-D3(BJ)": -213.6, "PBE0-D3(BJ)": -207.3, "r²SCAN-D4": -199.8}, {"member": "RhH(PF3)4 + OH → Rh(PF3)4 + H2O", "ωB97M-V": -171.1, "PW6B95-D3(BJ)": -177.3, "PBE0-D3(BJ)": -169.3, "r²SCAN-D4": -164.1}, {"member": "RuH2(PF3)4 + OH → RuH(PF3)4 + H2O", "ωB97M-V": -164.4, "PW6B95-D3(BJ)": -175.2, "PBE0-D3(BJ)": -171.6, "r²SCAN-D4": -165.3}, {"member": "SiH(CH3)3 + OH → Si(CH3)3 + H2O", "note": "Its own record has doubts.", "ωB97M-V": -89.9, "PW6B95-D3(BJ)": -97.5, "PBE0-D3(BJ)": -103.2, "r²SCAN-D4": -101.3}, {"member": "SiH(N(CH3)2)3 + OH → Si(N(CH3)2)3 + H2O", "note": "Its own record has doubts.", "ωB97M-V": -88.7, "PW6B95-D3(BJ)": -99.6, "PBE0-D3(BJ)": -103.4, "r²SCAN-D4": -105.6}, {"member": "SiH2(CH3)2 + OH → SiH(CH3)2 + H2O", "note": "Its own record has doubts.", "ωB97M-V": -94.1, "PW6B95-D3(BJ)": -100.3, "PBE0-D3(BJ)": -106.1, "r²SCAN-D4": -104.5}, {"member": "SiH2Cl2 + OH → SiHCl2 + H2O", "ωB97M-V": -103.7, "PW6B95-D3(BJ)": -111.1, "PBE0-D3(BJ)": -114.5, "r²SCAN-D4": -114.2}, {"member": "SiH2I2 + OH → SiHI2 + H2O", "ωB97M-V": -122.9, "PW6B95-D3(BJ)": -132.3, "PBE0-D3(BJ)": -133.8, "r²SCAN-D4": -133.9}, {"member": "SiH3CH3 + OH → SiH2CH3 + H2O", "ωB97M-V": -98.4, "PW6B95-D3(BJ)": -103.0, "PBE0-D3(BJ)": -109.1, "r²SCAN-D4": -107.9}, {"member": "SiH3N(CH3)2 + OH → SiH2N(CH3)2 + H2O", "note": "Its own record has doubts.", "ωB97M-V": -114.8, "PW6B95-D3(BJ)": -122.2, "PBE0-D3(BJ)": -125.9, "r²SCAN-D4": -125.7}, {"member": "SiH4 + OH → SiH3 + H2O", "ωB97M-V": -102.6, "PW6B95-D3(BJ)": -105.6, "PBE0-D3(BJ)": -111.9, "r²SCAN-D4": -111.2}, {"member": "SiHCl3 + OH → SiCl3 + H2O", "ωB97M-V": -101.4, "PW6B95-D3(BJ)": -110.4, "PBE0-D3(BJ)": -113.1, "r²SCAN-D4": -113.5}, {"member": "TaH3Cp2 + OH → TaH2Cp2 + H2O (Cp is cyclopentadienyl, C5H5)", "note": "Its own record has doubts.", "ωB97M-V": -230.6, "PW6B95-D3(BJ)": -223.3, "PBE0-D3(BJ)": -222.7, "r²SCAN-D4": -218.2}, {"member": "WH2Cp2 + OH → WHCp2 + H2O (Cp is cyclopentadienyl, C5H5)", "note": "Its own record has doubts.", "ωB97M-V": -186.9, "PW6B95-D3(BJ)": -181.1, "PBE0-D3(BJ)": -181.9, "r²SCAN-D4": -177.4}], "agreement": {"margin": 4.0, "all methods": {"on_each_member's_sign": {"agree": 23, "disagree": 0}, "on_each_pair's_order": {"agree": 223, "disagree": 9, "too_close_to_tell": 21}}, "PW6B95-D3(BJ) against ωB97M-V": {"on_each_member's_sign": {"agree": 23, "disagree": 0}, "on_each_pair's_order": {"agree": 226, "disagree": 6, "too_close_to_tell": 21}, "mean_difference": -4.5, "mean_absolute_difference_as_percent_of_the_mean_size": 4.9, "mean_absolute_difference_in_changes_between_members_as_percent_of_their_mean_size": 13.8}, "PBE0-D3(BJ) against ωB97M-V": {"on_each_member's_sign": {"agree": 23, "disagree": 0}, "on_each_pair's_order": {"agree": 229, "disagree": 2, "too_close_to_tell": 22}, "mean_difference": -4.36, "mean_absolute_difference_as_percent_of_the_mean_size": 5.5, "mean_absolute_difference_in_changes_between_members_as_percent_of_their_mean_size": 16.2}, "r²SCAN-D4 against ωB97M-V": {"on_each_member's_sign": {"agree": 23, "disagree": 0}, "on_each_pair's_order": {"agree": 227, "disagree": 4, "too_close_to_tell": 22}, "mean_difference": -0.53, "mean_absolute_difference_as_percent_of_the_mean_size": 6.9, "mean_absolute_difference_in_changes_between_members_as_percent_of_their_mean_size": 23.2}}}, {"quantity": "the enthalpy of the fastest path's highest saddle over the free reactants at 298 K, in kJ/mol", "methods_and_checks": ["Single points in def2-TZVPD in PySCF, on ωB97X-D3(BJ) structures (or in a few cases ωB97X-V's) that the learned potential OrbMol-v2 proposed, with harmonic thermal terms. Each is one reaction of free molecules in the gas, which was listed by rule, and the pair may react faster in another way. Against measurements on small molecules, ωB97M-V missed three of our five marks. Its reaction enthalpies are off by 7 kJ/mol on average (8%) in 27 cases with no transition metal, which passed, and by 20 (24%) in 14 with one, which missed. Its 16 rates of abstraction are off threefold on average, which passed. Its 12 other rates are off twentyfold, and their changes between like cases by 106%, which missed. The worst are its only two of transition metals: Ti(NMe2)4 with NH3 is ten million times too slow, for no known reason, and Fe(CO)4 with H2, which changes spin, 20,000 times too fast. Its 20 activation energies are off by 7 kJ/mol (42%), which missed. In that order CCSD(T), which lacks that Ti case, is off by 6%, 16%, elevenfold, eightfold and 21%. Four more cases have no calculated rate. Nearly all the rates are of silanes and germanes, and none is of Mo, W, Ru, Rh or Ir, nor of an exchange between centres, a silylation, an addition to an oxo or a transfer of O."], "members": [{"member": "AlH(CH3)2 + OH → Al(CH3)2 + H2O", "note": "Its own record has doubts.", "ωB97M-V": -150.8, "PW6B95-D3(BJ)": -156.0, "PBE0-D3(BJ)": -166.4, "r²SCAN-D4": -177.3}, {"member": "IrH(CO)4 + OH → Ir(CO)4 + H2O", "note": "Its own record has doubts.", "ωB97M-V": -7.8, "PW6B95-D3(BJ)": -9.9, "PBE0-D3(BJ)": -10.4, "r²SCAN-D4": -15.2}, {"member": "MoH2(EtCp)2 + OH → MoH(EtCp)2 + H2O (EtCp is ethylcyclopentadienyl, C7H9)", "note": "Its own record has doubts.", "ωB97M-V": -59.0, "PW6B95-D3(BJ)": -67.7, "PBE0-D3(BJ)": -63.1, "r²SCAN-D4": -80.3}, {"member": "SiH(CH3)3 + OH → Si(CH3)3 + H2O", "note": "Its own record has doubts.", "ωB97M-V": -9.2, "PW6B95-D3(BJ)": -10.2, "PBE0-D3(BJ)": -9.7, "r²SCAN-D4": -11.7}, {"member": "SiH(N(CH3)2)3 + OH → Si(N(CH3)2)3 + H2O", "note": "Its own record has doubts.", "ωB97M-V": -14.8, "PW6B95-D3(BJ)": -23.7, "PBE0-D3(BJ)": -24.9, "r²SCAN-D4": -35.1}, {"member": "SiH2(CH3)2 + OH → SiH(CH3)2 + H2O", "note": "Its own record has doubts.", "ωB97M-V": -8.4, "PW6B95-D3(BJ)": -9.2, "PBE0-D3(BJ)": -8.8, "r²SCAN-D4": -10.1}, {"member": "SiH3N(CH3)2 + OH → SiH2N(CH3)2 + H2O", "note": "Its own record has doubts.", "ωB97M-V": -7.9, "PW6B95-D3(BJ)": -15.2, "PBE0-D3(BJ)": -17.0, "r²SCAN-D4": -24.3}, {"member": "WH2Cp2 + OH → WHCp2 + H2O (Cp is cyclopentadienyl, C5H5)", "note": "Its own record has doubts.", "ωB97M-V": -49.0, "PW6B95-D3(BJ)": -57.4, "PBE0-D3(BJ)": -54.2, "r²SCAN-D4": -71.0}], "agreement": {"margin": 4.0, "all methods": {"on_each_member's_sign": {"agree": 8, "disagree": 0}, "on_each_pair's_order": {"agree": 22, "disagree": 0, "too_close_to_tell": 6}}, "PW6B95-D3(BJ) against ωB97M-V": {"on_each_member's_sign": {"agree": 8, "disagree": 0}, "on_each_pair's_order": {"agree": 22, "disagree": 0, "too_close_to_tell": 6}, "mean_difference": -5.3, "mean_absolute_difference_as_percent_of_the_mean_size": 13.8, "mean_absolute_difference_in_changes_between_members_as_percent_of_their_mean_size": 8.4}, "PBE0-D3(BJ) against ωB97M-V": {"on_each_member's_sign": {"agree": 8, "disagree": 0}, "on_each_pair's_order": {"agree": 22, "disagree": 0, "too_close_to_tell": 6}, "mean_difference": -5.95, "mean_absolute_difference_as_percent_of_the_mean_size": 15.5, "mean_absolute_difference_in_changes_between_members_as_percent_of_their_mean_size": 12.6}, "r²SCAN-D4 against ωB97M-V": {"on_each_member's_sign": {"agree": 8, "disagree": 0}, "on_each_pair's_order": {"agree": 22, "disagree": 0, "too_close_to_tell": 6}, "mean_difference": -14.8, "mean_absolute_difference_as_percent_of_the_mean_size": 38.5, "mean_absolute_difference_in_changes_between_members_as_percent_of_their_mean_size": 22.9}}}]}